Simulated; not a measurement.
{"series": "Wet etching by F⁻, with 3 further water molecules: Ge–GeH₃, with OH or GeH₃ on the centre", "what_changes": "the number of GeH₃ groups on the centre", "about": "These values are gathered from the members' own records, and the series may have further members that aren't given here. A pair of members is compared in the methods that have both. The methods disagree on it if two put it in opposite orders, each by more than any stated margin, and it's otherwise too close to tell if one is within that margin. Signs are counted likewise. A percentage is null where the mean size is within the margin. Agreement between methods doesn't show that they're right.", "quantities": [{"quantity": "the free-energy barrier at 25 °C, in kJ/mol, as the largest rise from the separate reactants, their complex or an intermediate", "methods_and_checks": ["Each cluster is a free molecule, whose name gives the bond that breaks after a dash, or as atoms 1 and 2 of its SMILES, and one step's rate isn't a film's etch rate. The functionals' values are def2-TZVPD single points by PySCF 2.15.1, in SMD water unless another continuum is named, on B3LYP-D4's structures, which a learned potential proposed, and with B3LYP-D4's vibrations. Any CCSD(T) is Psi4 1.11's DLPNO, with MP2's correction to the basis limit and ωB97M-V's solvation. The separate reactants are the cluster alone, and the etchant with its waters, each at 1 mol/L but for water, which is pure. Every method's barrier is along the path whose top is the lowest found by ωB97M-V, though it may start from a minimum beside that path, and every method's highest free energy is on that same path, which needn't be the lowest by the other methods. These calculations missed their check against measurements. ωB97M-V's barriers are 13 kJ/mol (17%) off on average for molecules in water, and order 49 of 53 clearly different pairs rightly, but its differences are about as far off as the measured ones are large. Against films' etch rates it's 27 kJ/mol (30%) off for Si, Ge and their compounds, and 44 (54%) too low for metals' oxides. It orders only 24 of 35 clear pairs of films rightly, and wrongly makes nitride faster than silica in dilute HF, and Ge slower than Si in H₂O₂."], "members": [{"member": "Ge(OH)₃–GeH₃", "note": "Associative.", "ωB97M-V": 131.1, "PBE0-D3(BJ)": 124.5, "r²SCAN-D4": 116.5, "LC-ωPBE-D3(BJ)": 146.9, "ωB97M-V in C-PCM": 112.5}, {"member": "Ge(GeH₃)(OH)₂–GeH₃", "note": "Direct.", "ωB97M-V": 117.9, "PBE0-D3(BJ)": 114.9, "r²SCAN-D4": 101.5, "LC-ωPBE-D3(BJ)": 131.3, "ωB97M-V in C-PCM": 99.1}, {"member": "Ge(GeH₃)₂(OH)–GeH₃", "note": "Direct.", "ωB97M-V": 129.8, "PBE0-D3(BJ)": 129.1, "r²SCAN-D4": 113.9, "LC-ωPBE-D3(BJ)": 143.0, "ωB97M-V in C-PCM": 123.1}, {"member": "Ge(GeH₃)₃–GeH₃", "note": "Direct.", "ωB97M-V": 169.9, "PBE0-D3(BJ)": 178.3, "r²SCAN-D4": 160.7, "LC-ωPBE-D3(BJ)": 185.8, "ωB97M-V in C-PCM": 164.6}], "agreement": {"margin": 4.0, "all methods": {"on_each_member's_sign": {"agree": 4, "disagree": 0}, "on_each_pair's_order": {"agree": 5, "disagree": 0, "too_close_to_tell": 1}}, "PBE0-D3(BJ) against ωB97M-V": {"on_each_member's_sign": {"agree": 4, "disagree": 0}, "on_each_pair's_order": {"agree": 5, "disagree": 0, "too_close_to_tell": 1}, "mean_difference": -0.475, "mean_absolute_difference_as_percent_of_the_mean_size": 3.4, "mean_absolute_difference_in_changes_between_members_as_percent_of_their_mean_size": 30.1}, "r²SCAN-D4 against ωB97M-V": {"on_each_member's_sign": {"agree": 4, "disagree": 0}, "on_each_pair's_order": {"agree": 5, "disagree": 0, "too_close_to_tell": 1}, "mean_difference": -14.0, "mean_absolute_difference_as_percent_of_the_mean_size": 10.2, "mean_absolute_difference_in_changes_between_members_as_percent_of_their_mean_size": 14.6}, "LC-ωPBE-D3(BJ) against ωB97M-V": {"on_each_member's_sign": {"agree": 4, "disagree": 0}, "on_each_pair's_order": {"agree": 5, "disagree": 0, "too_close_to_tell": 1}, "mean_difference": 14.6, "mean_absolute_difference_as_percent_of_the_mean_size": 10.6, "mean_absolute_difference_in_changes_between_members_as_percent_of_their_mean_size": 6.7}, "ωB97M-V in C-PCM against ωB97M-V": {"on_each_member's_sign": {"agree": 4, "disagree": 0}, "on_each_pair's_order": {"agree": 5, "disagree": 0, "too_close_to_tell": 1}, "mean_difference": -12.4, "mean_absolute_difference_as_percent_of_the_mean_size": 9.0, "mean_absolute_difference_in_changes_between_members_as_percent_of_their_mean_size": 33.3}}}, {"quantity": "the path's highest free energy above the separate reactants at 25 °C, in kJ/mol", "methods_and_checks": ["Each cluster is a free molecule, whose name gives the bond that breaks after a dash, or as atoms 1 and 2 of its SMILES, and one step's rate isn't a film's etch rate. The functionals' values are def2-TZVPD single points by PySCF 2.15.1, in SMD water unless another continuum is named, on B3LYP-D4's structures, which a learned potential proposed, and with B3LYP-D4's vibrations. Any CCSD(T) is Psi4 1.11's DLPNO, with MP2's correction to the basis limit and ωB97M-V's solvation. The separate reactants are the cluster alone, and the etchant with its waters, each at 1 mol/L but for water, which is pure. Every method's barrier is along the path whose top is the lowest found by ωB97M-V, though it may start from a minimum beside that path, and every method's highest free energy is on that same path, which needn't be the lowest by the other methods. These calculations missed their check against measurements. ωB97M-V's barriers are 13 kJ/mol (17%) off on average for molecules in water, and order 49 of 53 clearly different pairs rightly, but its differences are about as far off as the measured ones are large. Against films' etch rates it's 27 kJ/mol (30%) off for Si, Ge and their compounds, and 44 (54%) too low for metals' oxides. It orders only 24 of 35 clear pairs of films rightly, and wrongly makes nitride faster than silica in dilute HF, and Ge slower than Si in H₂O₂."], "members": [{"member": "Ge(OH)₃–GeH₃", "ωB97M-V": 131.1, "PBE0-D3(BJ)": 124.5, "r²SCAN-D4": 116.5, "LC-ωPBE-D3(BJ)": 146.9, "ωB97M-V in C-PCM": 112.5}, {"member": "Ge(GeH₃)(OH)₂–GeH₃", "ωB97M-V": 117.9, "PBE0-D3(BJ)": 114.9, "r²SCAN-D4": 101.5, "LC-ωPBE-D3(BJ)": 131.3, "ωB97M-V in C-PCM": 99.1}, {"member": "Ge(GeH₃)₂(OH)–GeH₃", "ωB97M-V": 129.8, "PBE0-D3(BJ)": 129.1, "r²SCAN-D4": 113.9, "LC-ωPBE-D3(BJ)": 143.0, "ωB97M-V in C-PCM": 123.1}, {"member": "Ge(GeH₃)₃–GeH₃", "ωB97M-V": 169.9, "PBE0-D3(BJ)": 178.3, "r²SCAN-D4": 160.7, "LC-ωPBE-D3(BJ)": 185.8, "ωB97M-V in C-PCM": 164.6}], "agreement": {"margin": 4.0, "all methods": {"on_each_member's_sign": {"agree": 4, "disagree": 0}, "on_each_pair's_order": {"agree": 5, "disagree": 0, "too_close_to_tell": 1}}, "PBE0-D3(BJ) against ωB97M-V": {"on_each_member's_sign": {"agree": 4, "disagree": 0}, "on_each_pair's_order": {"agree": 5, "disagree": 0, "too_close_to_tell": 1}, "mean_difference": -0.475, "mean_absolute_difference_as_percent_of_the_mean_size": 3.4, "mean_absolute_difference_in_changes_between_members_as_percent_of_their_mean_size": 30.1}, "r²SCAN-D4 against ωB97M-V": {"on_each_member's_sign": {"agree": 4, "disagree": 0}, "on_each_pair's_order": {"agree": 5, "disagree": 0, "too_close_to_tell": 1}, "mean_difference": -14.0, "mean_absolute_difference_as_percent_of_the_mean_size": 10.2, "mean_absolute_difference_in_changes_between_members_as_percent_of_their_mean_size": 14.6}, "LC-ωPBE-D3(BJ) against ωB97M-V": {"on_each_member's_sign": {"agree": 4, "disagree": 0}, "on_each_pair's_order": {"agree": 5, "disagree": 0, "too_close_to_tell": 1}, "mean_difference": 14.6, "mean_absolute_difference_as_percent_of_the_mean_size": 10.6, "mean_absolute_difference_in_changes_between_members_as_percent_of_their_mean_size": 6.7}, "ωB97M-V in C-PCM against ωB97M-V": {"on_each_member's_sign": {"agree": 4, "disagree": 0}, "on_each_pair's_order": {"agree": 5, "disagree": 0, "too_close_to_tell": 1}, "mean_difference": -12.4, "mean_absolute_difference_as_percent_of_the_mean_size": 9.0, "mean_absolute_difference_in_changes_between_members_as_percent_of_their_mean_size": 33.3}}}]}